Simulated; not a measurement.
{"material": "Cmcm AgCuS(100) on R-3m TlErS₂(0001)", "family": "junctions of semiconductors and insulators", "design": {"substrate": "TlErS2", "film": "AgCuS", "fit": 1}, "method": "One abrupt interface between two stoichiometric slabs in vacuum, at 0 K, with the film strained to the substrate. Indices are on the axes of each space group's standard setting. Each crystal was relaxed beforehand in r²SCAN+rVV10 in VASP. The learned potential PET-MAD ranked its faces and endings, and with D3 chose the arrangement, and but for magnetic metals and some other magnets set the film's thinning and inner displacements and each slab's far face, which DFT holds as they are. r²SCAN+rVV10 in our DFT code (PAW, 480 eV, dipole correction) relaxed up to 6 Å on each side of the interface, and the same atoms of each slab alone, for up to three pairs of endings. The values are those of the pair with the highest work of separation less the cost of its two cuts, which is the potential's less what the bare slabs gain in DFT. Band edges are those of the unstrained bulk crystals in HSE06, plus any spin–orbit shift from r²SCAN in VASP, lined up by the atoms' potentials in each slab's middle, and followed to the interface along any field there.", "check_against_measurements": {"summary": "The valence offsets were compared with published measurements on 103 pairs, whatever face was measured, and the conduction offsets on 40, many of them derived from measured gaps. They were 0.91 and 0.93 eV off (root mean square). Half of the valence offsets were within 0.38 eV, but 19 missed by over 1 eV, and the worst by 3.9 eV. Sorted afterwards, those with a face that is said to be made neutral by a partly filled plane, or with a warning of a field, did no better than predicting no change, and those with a gap of over 6 eV were about 1.2 eV off. The work and the dipole are unchecked. About a fifth of the library was added after this comparison: most of its magnets, ordered alloys and semimetals, every crystal of over 24 atoms, and those with Pr, Nd or a noble gas.", "properties": {"valence offset": {"bar": "missed, with a mean error in a change of 0.92 eV, against a bar of 0.35 and 1.76 for predicting no change", "least_change_taken_as_resolved": "0.95 eV"}, "conduction offset": {"bar": "missed, with a mean error in a change of 0.70 eV, against a bar of 0.35 and 1.42 for predicting no change", "least_change_taken_as_resolved": "0.95 eV"}}}, "known_limit": "Where our DFT code holds a lanthanide's 4f shell in the core, it uses pslibrary's PAW files with an added f projector. That projector was set by agreement with VASP, so a repeat in VASP isn't wholly independent.", "warnings": ["The 4f electrons of Er are held in the core, as for a trivalent atom, by pslibrary's PAW files with an added f projector that was set by agreement with VASP.", "Nothing tests how far the two crystals would react in time, or whether this interface could be grown. Other faces, endings or oxygen contents can give very different values."], "caution": "Some of these results are doubtful; see the notes after them.", "substrate": {"formula": "TlErS2", "space_group": "R-3m", "lattice_lengths_A": [3.945, 3.945, 22.409], "face": "(0001)", "cells_in_the_ending": 2, "outer_planes_before_relaxing": "Tl, S₂ at 2.3 Å", "on_the_relaxed_bare_face": "each element's outermost atom lies at a depth of 0.0 Å for Tl, 1.8 Å for S and 3.3 Å for Er", "hse06_gap_eV": 1.81, "r2scan_rvv10_gap_without_spin_orbit_coupling_eV": 1.59, "spin_orbit_coupling_included": true, "bare_ionisation_energy_eV": 4.18, "bare_electron_affinity_eV": 2.37}, "film": {"formula": "AgCuS", "space_group": "Cmcm", "lattice_lengths_A": [3.934, 6.718, 8.112], "face": "(100)", "cells_in_the_ending": 1, "outer_planes_before_relaxing": "Ag₂Cu₂S₂, Ag₂Cu₂S₂ at 2.0 Å", "on_the_relaxed_bare_face": "each element's outermost atom lies at a depth of 0.0 Å for S, 0.6 Å for Ag and 1.0 Å for Cu", "note": "The lattice lengths are the unstrained crystal's, and the bare levels the strained film's.", "hse06_gap_eV": 1.13, "r2scan_rvv10_gap_without_spin_orbit_coupling_eV": 0.47, "spin_orbit_coupling_included": true, "bare_ionisation_energy_eV": 5.37, "bare_electron_affinity_eV": 4.24}, "fit": "1 cell of AgCuS(100) on 4 of TlErS₂(0001), with [010] along [1-100], in 53.9 Å² and 120 atoms; the film is strained by +1.7% and −2.7% in the plane and −0.5% along its normal", "values": {"valence_offset_eV": -0.13, "conduction_offset_eV": -0.82, "work_of_separation_J_per_m2": 0.47, "shortest_distance_across_A": 2.52, "interface_dipole_eV": 1.06, "alignment": "between types I and II, as the two valence edges are nearly level"}, "standard_errors": {}, "definitions": {"valence_offset_eV": "The film's valence edge less the substrate's.", "conduction_offset_eV": "The film's conduction edge less the substrate's.", "work_of_separation_J_per_m2": "The energy to part the interface into two relaxed slabs, with the film still strained.", "shortest_distance_across_A": "The shortest distance between an atom of the substrate and one of the film.", "interface_dipole_eV": "How far joining raises the film's levels against the substrate's, from where a common vacuum level puts them."}, "search": ["the learned potential PET-MAD, with D3's dispersion, relaxed 32 placings, and has a work of separation of 0.55 J/m² for this one", "TlErS₂(0001) is made neutral by a partly filled outer plane, and ends, before relaxing and in 2 cells of its face, in Tl, S₂ at 2.3 Å", "AgCuS ends, before relaxing and in one cell of its face, in Ag₂Cu₂S₂, Ag₂Cu₂S₂ at 2.0 Å", "the potential has no spin, and was given Y in place of Er"], "other_endings": [], "bonding": "shortest distance across 2.52 Å (Ag–S, the film's atom first); contacts within 1.17 times their covalent radii and 0.7 Å of both atoms' shortest: Ag–S 3.7 per nm² at 2.52–2.55 Å, Cu–Tl 7.4 per nm² at 2.93–2.99 Å", "structure": {"cell_A": [[-5.918, -3.417, 0.0], [3.945, -6.834, 0.0], [0.0, 0.0, 60.48]], "symbols": "Tl S S Er Er S S Tl Tl S S Er Er S S Tl Tl S S Er Er S S Tl Tl S S Er Er S S Tl Tl S S Er Er S S Tl Tl S S Er Er S S Tl Ag Ag Cu Cu S S Ag Ag Cu Cu S S Ag Ag Cu Cu S S Ag Ag Cu Cu S S Ag Ag Cu Cu S S Ag Ag Cu Cu S S Ag Ag Cu Cu S S Ag Ag Cu Cu S S Ag Ag Cu Cu S S Ag Ag Cu Cu S S Ag Ag Cu Cu S S Ag Ag Cu Cu S S", "substrate_atoms": 48, "positions_from_the_learned_potential_A": [[-2.07, -3.47, 7.58], [-3.92, -4.54, 9.5], [-0.04, -4.57, 9.44], [0.01, -2.27, 10.94], [-1.99, -5.7, 11.02], [-1.94, -3.39, 12.51], [1.94, -3.43, 12.49], [-0.0, -4.56, 14.74], [-3.95, -4.56, 14.74], [-1.97, -5.69, 17.0], [-0.0, -2.28, 17.0], [1.97, -3.42, 18.48], [-1.97, -3.42, 18.48], [-0.0, -4.56, 19.96], [-3.95, -4.56, 19.96], [-0.0, -2.28, 22.21], [-1.97, -5.69, 22.21], [-1.96, -3.43, 24.43], [-3.93, -6.83, 24.45], [-3.95, -4.55, 25.97], [0.01, -4.55, 25.97], [-0.01, -2.27, 27.44], [-1.97, -5.69, 27.49], [-2.03, -3.48, 29.54], [-0.09, -6.88, 7.58], [-1.95, -7.95, 9.5], [1.94, -7.99, 9.44], [1.99, -5.68, 10.94], [-0.02, -9.12, 11.02], [0.03, -6.81, 12.51], [3.91, -6.85, 12.49], [1.97, -7.97, 14.74], [-1.97, -7.97, 14.74], [-0.0, -9.11, 17.0], [1.97, -5.69, 17.0], [3.95, -6.83, 18.48], [-0.0, -6.83, 18.48], [1.97, -7.97, 19.96], [-1.97, -7.97, 19.96], [1.97, -5.69, 22.21], [-0.0, -9.11, 22.21], [-0.01, -6.82, 24.44], [-1.95, -10.24, 24.43], [-1.97, -7.98, 25.98], [-1.96, -1.13, 25.93], [1.96, -5.72, 27.46], [-3.91, -2.26, 27.43], [-0.13, -6.93, 29.55], [-1.99, -3.52, 52.26], [0.07, -6.89, 52.27], [3.74, -6.94, 51.94], [-3.79, -6.72, 51.95], [-1.81, -1.18, 52.9], [-2.05, -5.87, 52.9], [-4.34, -4.76, 50.32], [2.32, -5.47, 50.33], [-2.09, -1.33, 50.69], [-1.78, -5.72, 50.69], [-0.96, -9.2, 50.59], [0.52, -3.79, 50.6], [-2.02, -3.48, 48.92], [0.05, -6.83, 48.91], [-1.73, -9.96, 48.6], [1.56, -3.51, 48.61], [-1.65, -1.05, 48.55], [-2.25, -5.95, 48.55], [0.92, -1.63, 46.65], [2.89, -5.04, 46.65], [1.22, -8.28, 46.65], [-1.36, -5.22, 46.65], [-0.75, -9.43, 46.65], [0.61, -4.08, 46.65], [-2.04, -3.34, 44.7], [-0.07, -6.75, 44.69], [-1.74, -9.99, 44.69], [1.6, -3.51, 44.7], [2.21, -7.72, 44.69], [-2.35, -5.78, 44.7], [0.92, -1.63, 42.74], [2.89, -5.04, 42.74], [1.22, -8.28, 42.74], [-1.36, -5.22, 42.74], [-0.75, -9.43, 42.74], [0.61, -4.08, 42.74], [-2.04, -3.34, 40.78], [-0.07, -6.75, 40.78], [-1.74, -9.99, 40.78], [1.6, -3.51, 40.78], [2.21, -7.72, 40.78], [-2.35, -5.78, 40.78], [0.92, -1.63, 38.82], [2.89, -5.04, 38.82], [1.22, -8.28, 38.82], [-1.36, -5.22, 38.83], [-0.75, -9.43, 38.82], [0.61, -4.08, 38.83], [-2.04, -3.34, 36.87], [-0.07, -6.75, 36.87], [-1.74, -9.99, 36.87], [1.6, -3.51, 36.87], [2.21, -7.72, 36.87], [-2.35, -5.78, 36.87], [0.94, -1.69, 34.92], [2.93, -5.08, 34.92], [1.23, -8.23, 34.9], [-1.44, -5.17, 34.89], [-0.75, -9.52, 34.91], [0.67, -4.14, 34.92], [-1.11, -2.92, 33.21], [-0.86, -7.32, 33.26], [-1.82, -10.09, 32.98], [1.68, -3.51, 32.96], [1.89, -7.5, 32.87], [-2.41, -5.44, 32.88], [0.87, -1.85, 29.78], [2.96, -5.39, 29.75], [-3.3, -2.01, 31.68], [-0.65, -5.02, 31.67], [-5.03, -3.07, 30.9], [1.14, -4.06, 30.91]], "relaxed_positions_A": [[-2.07, -3.47, 7.58], [-3.92, -4.54, 9.5], [-0.04, -4.57, 9.44], [0.01, -2.27, 10.94], [-1.99, -5.7, 11.02], [-1.94, -3.39, 12.51], [1.94, -3.43, 12.49], [0.0, -4.56, 14.74], [-3.95, -4.56, 14.74], [-1.97, -5.69, 17.0], [0.0, -2.28, 17.0], [1.97, -3.42, 18.48], [-1.97, -3.42, 18.48], [0.0, -4.56, 19.96], [-3.95, -4.56, 19.96], [0.0, -2.28, 22.21], [-1.97, -5.69, 22.21], [-1.96, -3.43, 24.47], [-3.95, -6.84, 24.48], [-3.95, -4.56, 25.94], [-0.0, -4.56, 25.97], [-0.01, -2.27, 27.41], [-1.99, -5.7, 27.44], [-2.0, -3.47, 29.47], [-0.09, -6.88, 7.58], [-1.95, -7.95, 9.5], [1.94, -7.99, 9.44], [1.99, -5.68, 10.94], [-0.02, -9.12, 11.02], [0.03, -6.81, 12.51], [3.91, -6.85, 12.49], [1.97, -7.97, 14.74], [-1.97, -7.97, 14.74], [0.0, -9.11, 17.0], [1.97, -5.69, 17.0], [3.95, -6.83, 18.48], [0.0, -6.83, 18.48], [1.97, -7.97, 19.96], [-1.97, -7.97, 19.96], [1.97, -5.69, 22.21], [0.0, -9.11, 22.21], [-0.01, -6.83, 24.48], [-1.97, -10.24, 24.45], [-1.98, -7.99, 25.96], [-1.97, -1.14, 25.93], [1.96, -5.72, 27.43], [-3.93, -2.28, 27.38], [-0.14, -6.94, 29.49], [-2.01, -3.5, 52.26], [0.05, -6.87, 52.27], [3.72, -6.93, 51.94], [-3.8, -6.7, 51.95], [-1.83, -1.16, 52.9], [-2.07, -5.85, 52.9], [-4.36, -4.74, 50.32], [2.3, -5.45, 50.33], [-2.11, -1.31, 50.69], [-1.8, -5.7, 50.69], [-0.98, -9.18, 50.59], [0.5, -3.77, 50.6], [-2.04, -3.47, 48.92], [0.04, -6.81, 48.91], [-1.75, -9.95, 48.6], [1.54, -3.49, 48.61], [-1.67, -1.03, 48.55], [-2.27, -5.93, 48.55], [0.9, -1.61, 46.65], [2.87, -5.03, 46.65], [1.2, -8.27, 46.65], [-1.38, -5.2, 46.65], [-0.77, -9.41, 46.65], [0.59, -4.06, 46.65], [-2.06, -3.32, 44.7], [-0.09, -6.73, 44.69], [-1.76, -9.98, 44.69], [1.58, -3.5, 44.7], [2.19, -7.7, 44.69], [-2.37, -5.77, 44.7], [0.9, -1.61, 42.74], [2.87, -5.03, 42.74], [1.2, -8.27, 42.74], [-1.38, -5.2, 42.74], [-0.77, -9.41, 42.74], [0.59, -4.06, 42.74], [-2.06, -3.32, 40.78], [-0.09, -6.73, 40.78], [-1.76, -9.98, 40.78], [1.58, -3.5, 40.78], [2.19, -7.7, 40.78], [-2.37, -5.77, 40.78], [0.9, -1.61, 38.82], [2.87, -5.03, 38.82], [1.2, -8.27, 38.82], [-1.38, -5.2, 38.83], [-0.77, -9.41, 38.82], [0.59, -4.06, 38.83], [-2.06, -3.32, 36.87], [-0.09, -6.73, 36.87], [-1.76, -9.98, 36.87], [1.58, -3.5, 36.87], [2.19, -7.7, 36.87], [-2.37, -5.77, 36.87], [0.93, -1.68, 34.87], [2.9, -5.09, 34.86], [1.22, -8.23, 34.9], [-1.44, -5.18, 34.9], [-0.77, -9.51, 34.91], [0.67, -4.12, 34.92], [-1.11, -2.94, 33.18], [-0.86, -7.33, 33.24], [-1.82, -10.07, 32.95], [1.68, -3.49, 32.96], [1.88, -7.51, 32.88], [-2.4, -5.42, 32.88], [0.87, -1.88, 29.77], [2.96, -5.43, 29.73], [-3.3, -2.0, 31.66], [-0.65, -5.02, 31.64], [-5.01, -3.08, 30.88], [1.16, -4.08, 30.91]], "largest_force_eV_per_A": 0.035}, "notes_on_the_results": {"warnings": ["TlErS₂'s bare levels, and so the dipole, are those of its partly filled plane, and may be far from a real surface's. So may the line-up, where the crystals hardly bond.", "The joined cell has rearranged, moving an atom of Ag in AgCuS by 1.3 Å, and another search could end elsewhere.", "The crystals have begun to react or mix, and the values include that. These atoms have lost at least half of their shortest bonds to their own crystal, and are bonded to the other: 2 Ag of AgCuS (from Cu to S)."]}, "run_times": ["structure search with the learned potential PET-MAD and D3 (120 atoms): 335 s on 16 vCPUs (AMD EPYC).", "r²SCAN+rVV10 potentials and edges of a bulk crystal in our DFT code, 2 runs (4 to 6 atoms): 5 to 9 s each on 16 vCPUs (AMD EPYC).", "HSE06 band edges of a bulk crystal in our DFT code (4 atoms): 23 s on 16 vCPUs (AMD EPYC).", "HSE06 band edges of a bulk crystal in our DFT code (6 atoms): 13 s on 16 vCPUs (AMD EPYC).", "r²SCAN+rVV10 relaxation of a slab in our DFT code, 3 runs (48 to 120 atoms): 44 to 290 s each on 16 vCPUs (Intel Xeon).", "r²SCAN+rVV10 single point of a slab in our DFT code, 3 runs (48 to 120 atoms): 49 to 347 s each on 16 vCPUs (Intel Xeon)."]}